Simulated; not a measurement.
{"series": "Adsorption of F on monoclinic ZrO₂(001)", "what_changes": "how the surface is ended", "about": "These values are gathered from the members' own records, and the series may have further members that aren't given here. A pair of members is compared in the methods that have both. The methods disagree on it if two put it in opposite orders, each by more than any stated margin, and it's otherwise too close to tell if one is within that margin. Signs are counted likewise. A percentage is null where the mean size is within the margin. Agreement between methods doesn't show that they're right.", "quantities": [{"quantity": "adsorption energy, in eV", "methods_and_checks": ["Plane-wave PAW DFT, with one adsorbate in a periodic slab's cell. A learned potential proposed the poses, r²SCAN+rVV10 relaxed the best, and the other functionals took its lowest structure, which they relaxed again on metals and left as it was elsewhere, so another form may be lower in them. Each value is for the lowest structure found in which the adsorbate stays whole, counted from the clean slab and the free adsorbate, and is negative for binding. A member that reacted in every start, or in effect in its lowest structure, is missing. Reactions weren't searched for and no barrier was calculated, so a member with no remark on a lower product may be only metastable too. Members can also differ in their cell, as each one's coverage shows, and unlike surfaces in their slab's thickness and in how fully they're ended."], "members": [{"member": "bare monoclinic ZrO₂(001)", "note": "0.9 per nm²; F bonded to the surface's Zr at 2.03 Å, with 1 Zr–O bond of the slab opened; counted from a metastable form of the clean slab; its class is unchecked against measurements", "r²SCAN+rVV10": -3.74, "rev-vdW-DF2": -3.63, "RPBE-D3": -3.14, "HSE06-D3": -3.61, "ωB97M-V": -3.62}, {"member": "fluorinated monoclinic ZrO₂(001), with 7.5 bridging F per nm²", "note": "0.9 per nm²; F bonded to the surface's Zr at 1.92 Å; its class is unchecked against measurements", "r²SCAN+rVV10": -2.18, "rev-vdW-DF2": -2.22, "RPBE-D3": -1.92, "HSE06-D3": -1.89, "ωB97M-V": -1.97}, {"member": "hydroxylated monoclinic ZrO₂(001), with 7.5 bridging OH per nm²", "note": "0.9 per nm²; F bonded to the surface's Zr at 2.16 Å, with 1 Zr–O bond of the slab opened; its class is unchecked against measurements", "r²SCAN+rVV10": -2.68, "rev-vdW-DF2": -2.84, "RPBE-D3": -2.46, "HSE06-D3": -2.28, "ωB97M-V": -2.27}], "agreement": {"margin": 0.05, "all methods": {"on_each_member's_sign": {"agree": 3, "disagree": 0}, "on_each_pair's_order": {"agree": 3, "disagree": 0}}, "rev-vdW-DF2 against r²SCAN+rVV10": {"on_each_member's_sign": {"agree": 3, "disagree": 0}, "on_each_pair's_order": {"agree": 3, "disagree": 0}, "mean_difference": -0.03, "mean_absolute_difference_as_percent_of_the_mean_size": 3.6, "mean_absolute_difference_in_changes_between_members_as_percent_of_their_mean_size": 17.3}, "RPBE-D3 against r²SCAN+rVV10": {"on_each_member's_sign": {"agree": 3, "disagree": 0}, "on_each_pair's_order": {"agree": 3, "disagree": 0}, "mean_difference": 0.36, "mean_absolute_difference_as_percent_of_the_mean_size": 12.6, "mean_absolute_difference_in_changes_between_members_as_percent_of_their_mean_size": 24.4}, "HSE06-D3 against r²SCAN+rVV10": {"on_each_member's_sign": {"agree": 3, "disagree": 0}, "on_each_pair's_order": {"agree": 3, "disagree": 0}, "mean_difference": 0.273, "mean_absolute_difference_as_percent_of_the_mean_size": 9.5, "mean_absolute_difference_in_changes_between_members_as_percent_of_their_mean_size": 17.3}, "ωB97M-V against r²SCAN+rVV10": {"on_each_member's_sign": {"agree": 3, "disagree": 0}, "on_each_pair's_order": {"agree": 3, "disagree": 0}, "mean_difference": 0.247, "mean_absolute_difference_as_percent_of_the_mean_size": 8.6, "mean_absolute_difference_in_changes_between_members_as_percent_of_their_mean_size": 18.6}}}]}